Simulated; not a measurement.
{"material": "Fm-3m CaS(100) on C2/m Gd₃BiO₃(100)", "family": "junctions of semiconductors and insulators", "design": {"substrate": "Gd3BiO3", "film": "CaS", "fit": 1}, "method": "One abrupt interface between two stoichiometric slabs in vacuum, at 0 K, with the film strained to the substrate. Indices are on the axes of each space group's standard setting. Each crystal was relaxed beforehand in r²SCAN+rVV10 in VASP. The learned potential PET-MAD ranked its faces and endings, and with D3 chose the arrangement, and but for magnetic metals and some other magnets set the film's thinning and inner displacements and each slab's far face, which DFT holds as they are. r²SCAN+rVV10 in our DFT code (PAW, 480 eV, dipole correction) relaxed up to 6 Å on each side of the interface, and the same atoms of each slab alone, for up to three pairs of endings. The values are those of the pair with the highest work of separation less the cost of its two cuts, which is the potential's less what the bare slabs gain in DFT. Band edges are those of the unstrained bulk crystals in HSE06, plus any spin–orbit shift from r²SCAN in VASP, lined up by the atoms' potentials in each slab's middle, and followed to the interface along any field there.", "check_against_measurements": {"summary": "The valence offsets were compared with published measurements on 103 pairs, whatever face was measured, and the conduction offsets on 40, many of them derived from measured gaps. They were 0.91 and 0.93 eV off (root mean square). Half of the valence offsets were within 0.38 eV, but 19 missed by over 1 eV, and the worst by 3.9 eV. Sorted afterwards, those with a face that is said to be made neutral by a partly filled plane, or with a warning of a field, did no better than predicting no change, and those with a gap of over 6 eV were about 1.2 eV off. The work and the dipole are unchecked. About a fifth of the library was added after this comparison: most of its magnets, ordered alloys and semimetals, every crystal of over 24 atoms, and those with Pr, Nd or a noble gas.", "properties": {"valence offset": {"bar": "missed, with a mean error in a change of 0.92 eV, against a bar of 0.35 and 1.76 for predicting no change", "least_change_taken_as_resolved": "0.95 eV"}, "conduction offset": {"bar": "missed, with a mean error in a change of 0.70 eV, against a bar of 0.35 and 1.42 for predicting no change", "least_change_taken_as_resolved": "0.95 eV"}}}, "known_limit": "Where our DFT code holds a lanthanide's 4f shell in the core, it uses pslibrary's PAW files with an added f projector. That projector was set by agreement with VASP, so a repeat in VASP isn't wholly independent. Our DFT code often warns that a k-mesh, which is shifted off Γ, lacks the crystal's symmetry. For 107 bulk crystals with that warning, the HSE06 gaps were within 0.1 eV of VASP's. Its effect on the slabs is untested.", "warnings": ["Spin–orbit coupling may close or invert Gd₃BiO₃'s gap, which these edges don't allow for, so they may be out by a few tenths of an eV.", "The 4f electrons of Gd are held in the core, as for a trivalent atom, by pslibrary's PAW files with an added f projector that was set by agreement with VASP.", "Nothing tests how far the two crystals would react in time, or whether this interface could be grown. Other faces, endings or oxygen contents can give very different values."], "caution": "Some of these results are doubtful; see the notes after them.", "substrate": {"formula": "Gd3BiO3", "space_group": "C2/m", "lattice_lengths_A": [13.196, 3.935, 11.794], "face": "(100)", "cells_in_the_ending": 1, "outer_planes_before_relaxing": "O, Gd₂Bi at 0.7 Å, GdO at 1.1 Å, O at 1.5 Å", "on_the_relaxed_bare_face": "each element's outermost atom lies at a depth of 0.0 Å for O, 0.4 Å for Bi and 0.7 Å for Gd", "hse06_gap_eV": 0.62, "r2scan_rvv10_gap_without_spin_orbit_coupling_eV": 0.48, "spin_orbit_coupling_included": true, "bare_ionisation_energy_eV": 2.57, "bare_electron_affinity_eV": 1.95}, "film": {"formula": "CaS", "space_group": "Fm-3m", "lattice_lengths_A": [5.684, 5.684, 5.684], "face": "(100)", "cells_in_the_ending": 1, "outer_planes_before_relaxing": "CaS, CaS at 2.8 Å", "on_the_relaxed_bare_face": "each element's outermost atom lies at a depth of 0.0 Å for S and 0.1 Å for Ca", "note": "The lattice lengths are the unstrained crystal's, and the bare levels the strained film's.", "hse06_gap_eV": 3.4, "r2scan_rvv10_gap_without_spin_orbit_coupling_eV": 2.75, "spin_orbit_coupling_included": false, "bare_ionisation_energy_eV": 5.36, "bare_electron_affinity_eV": 1.97}, "fit": "3 cells of CaS(100) on 1 of Gd₃BiO₃(100), with [011] along [010], in 46.4 Å² and 98 atoms; the film is strained by −2.1% and −2.2% in the plane and +0.9% along its normal", "values": {"valence_offset_eV": -3.25, "conduction_offset_eV": -0.48, "work_of_separation_J_per_m2": 0.79, "shortest_distance_across_A": 2.36, "interface_dipole_eV": -0.46, "alignment": "staggered (type II), with the lower conduction edge in CaS and the higher valence edge in Gd₃BiO₃"}, "standard_errors": {}, "definitions": {"valence_offset_eV": "The film's valence edge less the substrate's.", "conduction_offset_eV": "The film's conduction edge less the substrate's.", "work_of_separation_J_per_m2": "The energy to part the interface into two relaxed slabs, with the film still strained.", "shortest_distance_across_A": "The shortest distance between an atom of the substrate and one of the film.", "interface_dipole_eV": "How far joining raises the film's levels against the substrate's, from where a common vacuum level puts them."}, "search": ["the learned potential PET-MAD, with D3's dispersion, relaxed 32 placings, and has a work of separation of 0.84 J/m² for this one", "Gd₃BiO₃ ends, before relaxing and in one cell of its face, in O, Gd₂Bi at 0.7 Å, GdO at 1.1 Å, O at 1.5 Å", "CaS ends, before relaxing and in one cell of its face, in CaS, CaS at 2.8 Å", "the potential has no spin, and was given Y in place of Gd"], "other_endings": [], "bonding": "shortest distance across 2.36 Å (Ca–O, the film's atom first); contacts within 1.17 times their covalent radii and 0.7 Å of both atoms' shortest: Ca–O 2.2 per nm² at 2.36 Å, S–Gd 6.5 per nm² at 3.10–3.25 Å, Ca–Bi 2.2 per nm² at 3.12 Å, Ca–Gd 2.2 per nm² at 3.69 Å", "structure": {"cell_A": [[3.935, 0.0, 0.0], [0.0, 11.794, 0.0], [0.0, 0.0, 56.0]], "symbols": "O Bi Gd Gd Gd O O O O Gd Gd Gd Bi O O Bi Gd Gd Gd O O O O Gd Gd Gd Bi O O Bi Gd Gd Gd O O O O Gd Gd Gd Bi O O Bi Gd Gd Gd O O O O Gd Gd Gd Bi O Ca S Ca S Ca S Ca S Ca S Ca S Ca S Ca S Ca S Ca S Ca S Ca S Ca S Ca S Ca S Ca S Ca S Ca S Ca S Ca S Ca S", "substrate_atoms": 56, "positions_from_the_learned_potential_A": [[3.93, 2.96, 7.56], [1.96, 8.06, 7.77], [3.93, 5.14, 8.18], [3.93, 10.63, 8.24], [1.97, 2.32, 8.36], [1.96, 11.75, 8.51], [1.97, 4.48, 8.88], [3.93, 5.83, 10.28], [3.93, 10.35, 10.44], [3.93, 7.99, 10.59], [1.96, 11.49, 10.92], [1.97, 5.07, 11.07], [0.0, 2.2, 11.05], [1.97, 7.56, 11.65], [1.97, 11.38, 13.12], [3.93, 4.95, 13.78], [1.97, 2.1, 13.8], [1.97, 7.51, 13.89], [0.0, 10.92, 14.16], [3.93, 8.6, 14.25], [0.0, 1.31, 14.59], [1.97, 2.69, 15.99], [1.97, 7.19, 16.33], [1.97, 4.87, 16.41], [3.93, 8.28, 16.69], [3.93, 1.89, 16.78], [1.97, 10.84, 16.8], [0.0, 4.41, 17.45], [3.93, 8.22, 18.91], [1.97, 1.79, 19.57], [0.0, 10.74, 19.59], [0.0, 4.35, 19.68], [1.97, 7.76, 19.96], [1.97, 5.45, 20.04], [1.97, 9.94, 20.38], [3.93, 11.33, 21.78], [0.0, 4.03, 22.12], [0.0, 1.71, 22.21], [1.97, 5.12, 22.48], [1.97, 10.53, 22.57], [0.0, 7.68, 22.59], [1.97, 1.25, 23.25], [2.0, 5.06, 24.65], [3.93, 10.39, 25.38], [2.06, 7.53, 25.35], [1.91, 1.12, 25.51], [0.03, 4.58, 25.65], [3.87, 2.24, 25.93], [0.09, 6.74, 26.05], [2.15, 8.09, 27.52], [1.89, 0.85, 27.95], [2.28, 10.23, 28.22], [3.81, 2.05, 28.23], [0.16, 7.3, 28.21], [1.83, 4.53, 28.19], [0.36, 9.43, 28.97], [1.15, 8.85, 48.36], [3.12, 6.88, 48.44], [3.12, 6.89, 45.57], [1.15, 8.85, 45.54], [1.15, 8.85, 42.7], [3.11, 6.88, 42.7], [3.11, 6.88, 39.83], [1.15, 8.85, 39.83], [1.15, 8.85, 36.96], [3.11, 6.88, 36.96], [3.12, 6.89, 34.07], [1.13, 8.85, 34.07], [1.0, 8.95, 31.24], [3.14, 6.91, 31.06], [1.15, 4.92, 48.36], [3.12, 2.95, 48.44], [3.12, 2.95, 45.57], [1.15, 4.92, 45.54], [1.15, 4.92, 42.7], [3.11, 2.95, 42.7], [3.11, 2.95, 39.83], [1.15, 4.92, 39.83], [1.15, 4.92, 36.96], [3.11, 2.95, 36.96], [3.13, 2.97, 34.14], [1.16, 4.92, 34.02], [1.22, 4.88, 31.18], [3.22, 2.82, 31.14], [1.15, 0.99, 48.36], [3.12, 10.82, 48.44], [3.12, 10.82, 45.57], [1.15, 0.99, 45.54], [1.15, 0.99, 42.7], [3.11, 10.82, 42.7], [3.11, 10.82, 39.83], [1.15, 0.99, 39.83], [1.15, 0.99, 36.96], [3.11, 10.82, 36.96], [3.09, 10.79, 34.16], [1.15, 0.99, 34.18], [1.17, 0.96, 31.51], [2.99, 10.9, 31.22]], "relaxed_positions_A": [[3.93, 2.96, 7.56], [1.96, 8.06, 7.77], [3.93, 5.14, 8.18], [3.93, 10.63, 8.24], [1.97, 2.32, 8.36], [1.96, 11.75, 8.51], [1.97, 4.48, 8.88], [3.93, 5.83, 10.28], [3.93, 10.35, 10.44], [3.93, 7.99, 10.59], [1.96, 11.49, 10.92], [1.97, 5.07, 11.07], [0.0, 2.2, 11.05], [1.97, 7.56, 11.65], [1.97, 11.38, 13.12], [3.93, 4.95, 13.78], [1.97, 2.1, 13.8], [1.97, 7.51, 13.89], [0.0, 10.92, 14.16], [3.93, 8.6, 14.25], [0.0, 1.31, 14.59], [1.97, 2.69, 15.99], [1.97, 7.19, 16.33], [1.97, 4.87, 16.41], [3.93, 8.28, 16.69], [3.93, 1.89, 16.78], [1.97, 10.84, 16.8], [0.0, 4.41, 17.45], [3.93, 8.22, 18.91], [1.97, 1.79, 19.57], [0.0, 10.74, 19.59], [0.0, 4.35, 19.68], [1.97, 7.76, 19.96], [1.97, 5.45, 20.04], [1.97, 9.94, 20.38], [3.93, 11.33, 21.78], [0.0, 4.03, 22.12], [0.0, 1.71, 22.21], [1.97, 5.12, 22.48], [1.97, 10.53, 22.57], [0.0, 7.68, 22.59], [1.97, 1.25, 23.25], [1.99, 5.04, 24.66], [3.97, 10.39, 25.43], [2.05, 7.6, 25.35], [1.93, 1.09, 25.53], [0.02, 4.58, 25.67], [3.89, 2.23, 25.98], [0.08, 6.76, 26.07], [2.12, 8.11, 27.56], [1.9, 0.86, 28.04], [2.26, 10.26, 28.25], [3.83, 2.08, 28.26], [0.12, 7.28, 28.26], [1.92, 4.56, 28.22], [0.33, 9.44, 29.07], [1.1, 8.87, 48.44], [3.07, 6.9, 48.53], [3.07, 6.91, 45.66], [1.1, 8.87, 45.63], [1.1, 8.87, 42.78], [3.07, 6.9, 42.78], [3.07, 6.9, 39.91], [1.1, 8.87, 39.91], [1.1, 8.87, 37.05], [3.07, 6.9, 37.05], [3.07, 6.91, 34.11], [1.08, 8.87, 34.17], [0.96, 8.97, 31.29], [3.07, 6.94, 31.18], [1.1, 4.94, 48.44], [3.07, 2.97, 48.53], [3.07, 2.97, 45.66], [1.1, 4.94, 45.63], [1.1, 4.94, 42.78], [3.07, 2.97, 42.78], [3.07, 2.97, 39.91], [1.1, 4.94, 39.91], [1.1, 4.94, 37.05], [3.07, 2.97, 37.05], [3.08, 2.99, 34.19], [1.11, 4.94, 34.13], [1.15, 4.88, 31.23], [3.16, 2.85, 31.31], [1.1, 1.01, 48.44], [3.07, 10.83, 48.53], [3.07, 10.84, 45.66], [1.1, 1.01, 45.63], [1.1, 1.01, 42.78], [3.07, 10.84, 42.78], [3.07, 10.84, 39.91], [1.1, 1.01, 39.91], [1.1, 1.01, 37.05], [3.07, 10.84, 37.05], [3.05, 10.82, 34.22], [1.1, 1.01, 34.27], [1.12, 0.99, 31.57], [2.96, 10.92, 31.35]], "largest_force_eV_per_A": 0.007}, "notes_on_the_results": {"warnings": ["The slab of Gd₃BiO₃ carries a field, by which its levels are put 0.25 eV higher at the interface than in its middle. The values are less sure for that."]}, "run_times": ["structure search with the learned potential PET-MAD and D3 (98 atoms): 125 s on 16 vCPUs (AMD EPYC).", "r²SCAN+rVV10 potentials and edges of a bulk crystal in our DFT code (14 atoms): 13 s on 16 vCPUs (Intel Xeon).", "HSE06 band edges of a bulk crystal in our DFT code (14 atoms): 165 s on 16 vCPUs (Intel Xeon).", "r²SCAN+rVV10 potentials and edges of a bulk crystal in our DFT code (2 atoms): 4 s on 16 vCPUs (AMD EPYC).", "HSE06 band edges of a bulk crystal in our DFT code (2 atoms): 10 s on 16 vCPUs (Intel Xeon).", "r²SCAN+rVV10 relaxation of a slab in our DFT code, 2 runs (56 to 98 atoms): 218 to 2,367 s each on 16 vCPUs (AMD EPYC, Intel Xeon).", "r²SCAN+rVV10 single point of a slab in our DFT code, 2 runs (56 to 98 atoms): 98 to 622 s each on 16 vCPUs (AMD EPYC).", "r²SCAN+rVV10 relaxation of a slab in our DFT code (42 atoms): 36 s on 16 vCPUs (AMD EPYC).", "r²SCAN+rVV10 single point of a slab in our DFT code (42 atoms): 17 s on 16 vCPUs (AMD EPYC)."]}